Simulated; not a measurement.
{"material": "Fm-3m RaF₂(111) on I4₁22 CdAs₂(100)", "family": "junctions of semiconductors and insulators", "design": {"substrate": "CdAs2", "film": "RaF2", "fit": 1}, "method": "One abrupt interface between two stoichiometric slabs in vacuum, at 0 K, with the film strained to the substrate. Indices are on the axes of each space group's standard setting. Each crystal was relaxed beforehand in r²SCAN+rVV10 in VASP. The learned potential PET-MAD ranked its faces and endings, and with D3 chose the arrangement, and but for magnetic metals and some other magnets set the film's thinning and inner displacements and each slab's far face, which DFT holds as they are. r²SCAN+rVV10 in our DFT code (PAW, 480 eV, dipole correction) relaxed up to 6 Å on each side of the interface, and the same atoms of each slab alone, for up to three pairs of endings. The values are those of the pair with the highest work of separation less the cost of its two cuts, which is the potential's less what the bare slabs gain in DFT. Band edges are those of the unstrained bulk crystals in HSE06, plus any spin–orbit shift from r²SCAN in VASP, lined up by the atoms' potentials in each slab's middle, and followed to the interface along any field there.", "check_against_measurements": {"summary": "The valence offsets were compared with published measurements on 103 pairs, whatever face was measured, and the conduction offsets on 40, many of them derived from measured gaps. They were 0.91 and 0.93 eV off (root mean square). Half of the valence offsets were within 0.38 eV, but 19 missed by over 1 eV, and the worst by 3.9 eV. Sorted afterwards, those with a face that is said to be made neutral by a partly filled plane, or with a warning of a field, did no better than predicting no change, and those with a gap of over 6 eV were about 1.2 eV off. The work and the dipole are unchecked. About a fifth of the library was added after this comparison: most of its magnets, ordered alloys and semimetals, every crystal of over 24 atoms, and those with Pr, Nd or a noble gas.", "properties": {"valence offset": {"bar": "missed, with a mean error in a change of 0.92 eV, against a bar of 0.35 and 1.76 for predicting no change", "least_change_taken_as_resolved": "0.95 eV"}, "conduction offset": {"bar": "missed, with a mean error in a change of 0.70 eV, against a bar of 0.35 and 1.42 for predicting no change", "least_change_taken_as_resolved": "0.95 eV"}}}, "known_limit": "Our DFT code often warns that a k-mesh, which is shifted off Γ, lacks the crystal's symmetry. For 107 bulk crystals with that warning, the HSE06 gaps were within 0.1 eV of VASP's. Its effect on the slabs is untested.", "warnings": ["Nothing tests how far the two crystals would react in time, or whether this interface could be grown. Other faces, endings or oxygen contents can give very different values."], "caution": "Some of these results are doubtful; see the notes after them.", "substrate": {"formula": "CdAs2", "space_group": "I4_122", "lattice_lengths_A": [7.997, 7.997, 4.701], "face": "(100)", "cells_in_the_ending": 1, "outer_planes_before_relaxing": "Cd, As at 0.5 Å, As₂ at 2.0 Å (the cut goes through a plane of Cd₂, and leaves it partly filled, with Cd)", "on_the_relaxed_bare_face": "each element's outermost atom lies at a depth of 0.0 Å for Cd and 0.1 Å for As", "hse06_gap_eV": 0.91, "r2scan_rvv10_gap_without_spin_orbit_coupling_eV": 0.6, "spin_orbit_coupling_included": true, "bare_ionisation_energy_eV": 4.5, "bare_electron_affinity_eV": 3.59}, "film": {"formula": "RaF2", "space_group": "Fm-3m", "lattice_lengths_A": [6.355, 6.355, 6.355], "face": "(111)", "cells_in_the_ending": 1, "outer_planes_before_relaxing": "F, Ra at 0.9 Å, F at 1.8 Å", "on_the_relaxed_bare_face": "each element's outermost atom lies at a depth of 0.0 Å for F and 0.7 Å for Ra", "note": "The lattice lengths are the unstrained crystal's, and the bare levels the strained film's.", "hse06_gap_eV": 7.8, "r2scan_rvv10_gap_without_spin_orbit_coupling_eV": 6.5, "spin_orbit_coupling_included": true, "bare_ionisation_energy_eV": 8.24, "bare_electron_affinity_eV": 0.44}, "fit": "2 cells of RaF₂(111) on 1 of CdAs₂(100), with [10-1] along [001], in 37.6 Å² and 66 atoms; the film is strained by +4.6% and +2.7% in the plane and −3.7% along its normal", "values": {"valence_offset_eV": -3.14, "conduction_offset_eV": 3.76, "work_of_separation_J_per_m2": 0.25, "shortest_distance_across_A": 2.16, "interface_dipole_eV": 0.6, "alignment": "straddling (type I), with the lower conduction edge in CdAs₂ and the higher valence edge in CdAs₂"}, "standard_errors": {}, "definitions": {"valence_offset_eV": "The film's valence edge less the substrate's.", "conduction_offset_eV": "The film's conduction edge less the substrate's.", "work_of_separation_J_per_m2": "The energy to part the interface into two relaxed slabs, with the film still strained.", "shortest_distance_across_A": "The shortest distance between an atom of the substrate and one of the film.", "interface_dipole_eV": "How far joining raises the film's levels against the substrate's, from where a common vacuum level puts them."}, "search": ["the learned potential PET-MAD, with D3's dispersion, relaxed 32 placings, and has a work of separation of 0.92 J/m² for this one", "CdAs₂ ends, before relaxing and in one cell of its face, in Cd, As at 0.5 Å, As₂ at 2.0 Å (the cut goes through a plane of Cd₂, and leaves it partly filled, with Cd)", "RaF₂ ends, before relaxing and in one cell of its face, in F, Ra at 0.9 Å, F at 1.8 Å"], "other_endings": [], "bonding": "shortest distance across 2.16 Å (F–Cd, the film's atom first); contacts within 1.17 times their covalent radii and 0.7 Å of both atoms' shortest: F–Cd 2.7 per nm² at 2.16 Å, Ra–As 8.0 per nm² at 3.56–3.75 Å", "structure": {"cell_A": [[4.701, 0.0, 0.0], [0.0, 7.997, 0.0], [0.0, 0.0, 53.76]], "symbols": "Cd As As As As Cd Cd As As As As Cd Cd As As As As Cd Cd As As As As Cd Cd As As As As Cd Cd As As As As Cd F Ra F F Ra F F Ra F F Ra F F Ra F F Ra F F Ra F F Ra F F Ra F F Ra F", "substrate_atoms": 36, "positions_from_the_learned_potential_A": [[0.08, 0.51, 6.78], [1.99, 2.21, 6.87], [0.59, 3.61, 8.3], [2.85, 0.55, 8.48], [4.16, 2.1, 9.87], [2.3, 4.06, 10.29], [1.09, 0.09, 10.55], [4.11, 5.99, 10.92], [2.94, 7.51, 12.41], [0.59, 4.48, 12.41], [1.76, 6.0, 13.93], [4.7, 0.0, 14.41], [3.53, 4.0, 14.41], [1.76, 2.0, 14.9], [0.59, 3.51, 16.41], [2.94, 0.48, 16.41], [4.11, 2.0, 17.93], [2.35, 4.0, 18.41], [1.18, 0.0, 18.41], [4.11, 6.0, 18.9], [2.94, 7.51, 20.41], [0.59, 4.48, 20.41], [1.76, 6.0, 21.93], [4.7, 0.0, 22.41], [3.53, 4.0, 22.41], [1.76, 2.0, 22.89], [0.59, 3.51, 24.41], [2.94, 0.48, 24.41], [4.12, 2.0, 25.9], [2.37, 4.13, 26.32], [1.23, 0.03, 26.52], [4.12, 6.06, 26.98], [2.92, 7.53, 28.56], [0.63, 4.44, 28.39], [1.72, 5.92, 29.91], [3.24, 2.53, 28.96], [3.8, 2.16, 46.98], [1.44, 3.48, 46.47], [1.45, 0.81, 45.51], [1.46, 3.46, 43.73], [1.45, 0.78, 42.82], [3.8, 2.1, 42.01], [1.45, 0.79, 40.1], [3.8, 2.11, 39.29], [1.45, 3.43, 38.47], [3.8, 2.13, 36.57], [1.46, 3.47, 35.61], [1.45, 0.83, 34.85], [1.57, 3.28, 32.96], [1.45, 0.77, 31.96], [3.87, 2.19, 31.38], [1.45, 6.16, 46.98], [3.79, 7.47, 46.47], [3.8, 4.8, 45.51], [3.81, 7.46, 43.73], [3.8, 4.77, 42.82], [1.45, 6.1, 42.01], [3.8, 4.79, 40.1], [1.45, 6.11, 39.29], [3.8, 7.43, 38.47], [1.45, 6.12, 36.57], [3.79, 7.43, 35.53], [3.82, 4.72, 35.09], [3.81, 7.6, 32.85], [3.96, 4.81, 32.26], [1.46, 6.02, 33.53]], "relaxed_positions_A": [[0.08, 0.51, 6.78], [1.99, 2.21, 6.87], [0.59, 3.61, 8.3], [2.85, 0.55, 8.48], [4.16, 2.1, 9.87], [2.3, 4.06, 10.29], [1.09, 0.09, 10.55], [4.11, 5.99, 10.92], [2.94, 7.51, 12.41], [0.59, 4.48, 12.41], [1.76, 6.0, 13.93], [4.7, 0.0, 14.41], [3.53, 4.0, 14.41], [1.76, 2.0, 14.9], [0.59, 3.51, 16.41], [2.94, 0.48, 16.41], [4.11, 2.0, 17.93], [2.35, 4.0, 18.41], [1.18, 0.0, 18.41], [4.11, 6.0, 18.9], [2.94, 7.51, 20.41], [0.59, 4.48, 20.41], [1.76, 6.0, 21.93], [4.7, 0.0, 22.41], [3.53, 4.0, 22.41], [1.76, 2.0, 22.89], [0.59, 3.51, 24.41], [2.94, 0.48, 24.41], [4.12, 2.0, 25.92], [2.34, 4.08, 26.39], [1.19, -0.05, 26.44], [4.11, 6.01, 26.9], [2.86, 7.49, 28.45], [0.66, 4.5, 28.42], [1.76, 5.97, 29.97], [4.0, 2.08, 28.9], [3.93, 2.07, 47.07], [1.58, 3.38, 46.56], [1.58, 0.71, 45.6], [1.59, 3.37, 43.82], [1.58, 0.68, 42.91], [3.93, 2.0, 42.1], [1.58, 0.7, 40.19], [3.93, 2.01, 39.38], [1.58, 3.34, 38.56], [3.93, 2.03, 36.66], [1.59, 3.37, 35.85], [1.58, 0.72, 35.01], [1.6, 3.15, 33.09], [1.6, 0.6, 32.38], [3.91, 2.07, 31.06], [1.58, 6.06, 47.07], [3.93, 7.38, 46.56], [3.93, 4.71, 45.6], [3.94, 7.37, 43.82], [3.93, 4.68, 42.91], [1.58, 6.0, 42.1], [3.93, 4.7, 40.19], [1.58, 6.01, 39.38], [3.93, 7.34, 38.56], [1.58, 6.03, 36.66], [3.93, 7.33, 35.82], [3.94, 4.63, 35.1], [3.95, 7.56, 33.04], [3.97, 4.74, 32.5], [1.62, 5.97, 33.19]], "largest_force_eV_per_A": 0.061}, "notes_on_the_results": {"warnings": ["CdAs₂'s bare levels, and so the dipole, are those of its partly filled plane, and may be far from a real surface's. So may the line-up, where the crystals hardly bond.", "In the slab of RaF₂, the elements' potentials have shifted from the bulk's by amounts that differ by 0.25 eV, and their mean places its edges.", "The joined cell has rearranged, moving an atom of Cd in CdAs₂ by 2.5 Å and an atom of F in RaF₂ by 1.7 Å, and another search could end elsewhere."]}, "run_times": ["structure search with the learned potential PET-MAD and D3 (66 atoms): 94 s on 16 vCPUs (AMD EPYC).", "r²SCAN+rVV10 potentials and edges of a bulk crystal in our DFT code (6 atoms): 7 s on 16 vCPUs (AMD EPYC).", "HSE06 band edges of a bulk crystal in our DFT code (6 atoms): 24 s on 16 vCPUs (AMD EPYC).", "r²SCAN+rVV10 potentials and edges of a bulk crystal in our DFT code (3 atoms): 5 s on 16 vCPUs (AMD EPYC).", "HSE06 band edges of a bulk crystal in our DFT code (3 atoms): 33 s on 16 vCPUs (AMD EPYC).", "r²SCAN+rVV10 relaxation of a slab in our DFT code, 2 runs (30 to 66 atoms): 87 to 1,613 s each on 16 vCPUs (AMD EPYC).", "r²SCAN+rVV10 single point of a slab in our DFT code, 2 runs (30 to 66 atoms): 30 to 664 s each on 16 vCPUs (AMD EPYC, Intel Xeon).", "r²SCAN+rVV10 relaxation of a slab in our DFT code (36 atoms): 54 s on 16 vCPUs (AMD EPYC).", "r²SCAN+rVV10 single point of a slab in our DFT code (36 atoms): 38 s on 16 vCPUs (AMD EPYC)."]}